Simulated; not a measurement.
{"material": "P6₃/mmc Os(0001) on C2/c Y₂SiO₅(11-1)", "family": "metals on semiconductors and insulators", "design": {"substrate": "Y2SiO5", "film": "Os", "fit": 1}, "method": "One abrupt interface between two stoichiometric slabs in vacuum, at 0 K, with the film strained to the substrate. Indices are on the axes of each space group's standard setting. Each crystal was relaxed beforehand in r²SCAN+rVV10 in VASP. The learned potential PET-MAD ranked its faces and endings, and with D3 chose the arrangement, and but for magnetic metals and some other magnets set the film's thinning and inner displacements and each slab's far face, which DFT holds as they are. r²SCAN+rVV10 in our DFT code (PAW, 480 eV, dipole correction) relaxed up to 6 Å on each side of the interface, and the same atoms of each slab alone, for up to three pairs of endings. The values are those of the pair with the highest work of separation less the cost of its two cuts, which is the potential's less what the bare slabs gain in DFT. Band edges are those of the unstrained bulk crystals in HSE06, plus any spin–orbit shift from r²SCAN in VASP, lined up by the atoms' potentials in each slab's middle, and followed to the interface along any field there.", "check_against_measurements": {"summary": "The barriers were compared with published measurements on 249 pairs, whatever face was measured and with a pair's two barriers related by its measured gap, and were 0.45 eV off for electrons and 0.53 for holes (root mean square), with the largest misses on wide gaps. Their differences between two substrates under one metal beat predicting none, though for electrons only narrowly without the gaps of over 5 eV, but those between two metals on one substrate didn't: they were 0.44 eV off against 0.38, though 70% of those measured at 0.2 eV or more had the right sign. The works were compared with those of 62 pairs, mostly from liquid drops on ceramics or glass and then raised by 28% (the median by which the solid metals' calculated surface energies exceed their liquids' measured surface tensions), and were 0.76 J/m² too high on average, most of all on nitrides, SiC and diamond, and their differences were worse than predicting none (1.04 against 0.54 J/m²). The dipole is unchecked. Where two metals' barriers were calculated to differ by 0.65 eV or more, the measured difference was typically a third of that, so a ranking of metals is the calculation's, and may not hold in real contacts. The 25 electron barriers that were calculated at 0.6 eV or less, with 1.5 eV or more for holes, were 0.5 eV too low on average. About a fifth of the library was added after this comparison: most of its magnets, ordered alloys and semimetals, every crystal of over 24 atoms, and those with Pr, Nd or a noble gas. Eleven electron barriers with those metals, seven of them Cr's, were then 0.77 eV off, or 0.43 without Cr on BN, which was 2.2 eV too low. Three more were stopped unfinished.", "properties": {"electron barrier": {"bar": "missed, with an error in a change of substrate of 0.63 eV, against a bar of 0.40 and 1.31 for predicting no change", "least_change_taken_as_resolved": "0.65 eV"}, "hole barrier": {"bar": "missed, with an error in a change of substrate of 0.80 eV, against a bar of 0.40 and 1.71 for predicting no change", "least_change_taken_as_resolved": "0.8 eV"}}, "failed": {"a barrier's change between two metals on one substrate": "an error of 0.44 eV, against a bar of 0.40 and 0.38 for predicting no change", "work of separation": "an error in a change of 1.04 J/m², against a bar of 0.45 and 0.54 for predicting no change"}}, "known_limit": "Against measurements of liquid metals on crystals with a gap, this method's works of separation did worse than predicting no change. They are those of ideal, clean faces, and can be many times the measured ones, above all on diamond, SiC and nitrides. Our DFT code often warns that a k-mesh, which is shifted off Γ, lacks the crystal's symmetry. For 107 bulk crystals with that warning, the HSE06 gaps were within 0.1 eV of VASP's. Its effect on the slabs is untested.", "warnings": ["Only those faces of Y₂SiO₅ that have small cells were tried, so it may have one of lower energy.", "Nothing tests how far the two crystals would react in time, or whether this interface could be grown. Other faces, endings or oxygen contents can give very different values."], "caution": "Some of these results are doubtful; see the notes after them.", "substrate": {"formula": "Y2SiO5", "space_group": "C2/c", "lattice_lengths_A": [14.412, 6.704, 10.377], "face": "(11-1)", "cells_in_the_ending": 1, "outer_planes_before_relaxing": "YO₂, YSiO₃ at 0.9 Å, Y₂O at 1.6 Å, O₂ at 2.1 Å (the cut goes through a plane of YO₃, and leaves it partly filled, with YO₂)", "on_the_relaxed_bare_face": "each element's outermost atom lies at a depth of 0.0 Å for O, 0.3 Å for Y and 1.0 Å for Si", "hse06_gap_eV": 6.56, "r2scan_rvv10_gap_without_spin_orbit_coupling_eV": 5.42, "spin_orbit_coupling_included": true, "bare_ionisation_energy_eV": 6.91, "bare_electron_affinity_eV": 0.35}, "film": {"formula": "Os", "space_group": "P6_3/mmc", "lattice_lengths_A": [2.728, 2.728, 4.315], "face": "(0001)", "cells_in_the_ending": 1, "outer_planes_before_relaxing": "Os, Os at 2.2 Å", "note": "The lattice lengths are the unstrained crystal's, and the bare levels the strained film's.", "bare_work_function_eV": 5.48}, "fit": "12 cells of Os(0001) on 1 of Y₂SiO₅(11-1), with [1-210] along [1-10], in 75.9 Å² and 200 atoms; the film is strained by +1.1% and −3.0% in the plane and +0.6% along its normal", "values": {"electron_barrier_eV": 3.11, "hole_barrier_eV": 3.45, "work_of_separation_J_per_m2": 1.33, "shortest_distance_across_A": 2.01, "interface_dipole_eV": 2.02}, "standard_errors": {}, "definitions": {"electron_barrier_eV": "The substrate's conduction edge less the Fermi level.", "hole_barrier_eV": "The Fermi level less the substrate's valence edge.", "work_of_separation_J_per_m2": "The energy to part the interface into two relaxed slabs, with the film still strained.", "shortest_distance_across_A": "The shortest distance between an atom of the substrate and one of the film.", "interface_dipole_eV": "How far joining raises the film's levels against the substrate's, from where a common vacuum level puts them."}, "search": ["the learned potential PET-MAD, with D3's dispersion, relaxed 32 placings, and has a work of separation of 1.35 J/m² for this one", "Y₂SiO₅ ends, before relaxing and in one cell of its face, in YO₂, YSiO₃ at 0.9 Å, Y₂O at 1.6 Å, O₂ at 2.1 Å (the cut goes through a plane of YO₃, and leaves it partly filled, with YO₂)", "Os ends, before relaxing and in one cell of its face, in Os, Os at 2.2 Å"], "other_endings": [], "bonding": "shortest distance across 2.01 Å (Os–O, the film's atom first); contacts within 1.17 times their covalent radii and 0.7 Å of both atoms' shortest: Os–O 4.0 per nm² at 2.01–2.31 Å, Os–Y 6.6 per nm² at 2.82–3.87 Å", "structure": {"cell_A": [[7.948, 0.0, 0.0], [-0.104, 9.545, 0.0], [0.0, 0.0, 48.0]], "symbols": "O O Y O O Y O Si O Y Y O O O Si O O Si O O O Y Y O Si O Y O O Y O O O O Y O O Y O Si O Y Y O O O Si O O Si O O O Y Y O Si O Y O O Y O O O O Y O O Y O Si O Y Y O O O Si O O Si O O O Y Y O Si O Y O O Y O O O O Y O O Y O Si O Y Y O O O Si O O Si O O O Y Y O Si O Y O O Y O O Os Os Os Os Os Os Os Os Os Os Os Os Os Os Os Os Os Os Os Os Os Os Os Os Os Os Os Os Os Os Os Os Os Os Os Os Os Os Os Os Os Os Os Os Os Os Os Os Os Os Os Os Os Os Os Os Os Os Os Os Os Os Os Os Os Os Os Os Os Os Os Os", "substrate_atoms": 128, "positions_from_the_learned_potential_A": [[3.55, 8.67, 6.68], [0.92, 3.66, 6.85], [4.08, 6.62, 7.0], [0.16, 1.09, 7.78], [2.62, 1.52, 7.46], [1.41, 8.83, 7.54], [5.45, 4.92, 7.47], [1.23, 2.33, 7.7], [2.19, 6.56, 7.88], [4.39, 0.55, 8.26], [0.46, 5.21, 8.31], [7.53, 7.51, 8.31], [4.87, 7.45, 8.83], [5.33, 2.5, 8.82], [5.3, 4.13, 8.88], [1.17, 2.96, 9.25], [2.55, 8.98, 9.38], [6.35, 7.93, 9.37], [6.09, 9.52, 9.59], [6.7, 4.43, 9.73], [4.0, 4.66, 9.72], [3.17, 6.75, 10.24], [7.22, 1.97, 10.14], [1.36, 5.56, 10.4], [2.29, 0.06, 10.86], [6.56, 7.28, 10.84], [2.39, 3.55, 10.98], [0.72, 0.31, 11.03], [3.17, 1.41, 11.03], [7.48, 5.4, 11.65], [2.82, 8.43, 11.79], [0.4, 3.33, 11.91], [6.28, 1.48, 12.15], [3.73, 5.92, 12.31], [7.01, 8.9, 12.39], [3.51, 3.38, 13.0], [5.94, 4.47, 13.0], [4.28, 1.24, 13.03], [0.18, 7.06, 13.11], [4.36, 4.74, 13.24], [5.17, 8.8, 13.6], [7.34, 2.8, 13.79], [3.34, 7.6, 13.85], [2.6, 0.2, 14.16], [7.85, 0.33, 14.32], [0.32, 4.82, 14.51], [0.21, 6.44, 14.61], [4.05, 5.29, 14.76], [5.45, 1.88, 14.87], [1.34, 0.72, 15.01], [1.23, 2.35, 15.12], [1.64, 6.84, 15.31], [6.89, 6.97, 15.47], [6.05, 9.11, 15.78], [2.15, 4.36, 15.83], [4.22, 7.9, 16.03], [5.13, 2.43, 16.39], [1.37, 0.11, 16.52], [5.22, 5.93, 16.6], [3.56, 2.69, 16.63], [5.99, 3.79, 16.63], [2.38, 7.8, 17.24], [5.77, 1.24, 17.32], [3.21, 5.69, 17.48], [1.16, 3.86, 17.74], [6.56, 8.31, 17.9], [2.0, 1.74, 17.98], [6.33, 5.76, 18.59], [0.82, 6.86, 18.59], [7.1, 3.62, 18.62], [3.01, 9.44, 18.7], [7.19, 7.12, 18.83], [0.16, 1.64, 19.19], [2.22, 5.19, 19.39], [6.28, 0.44, 19.44], [5.43, 2.58, 19.75], [2.73, 2.71, 19.91], [3.15, 7.2, 20.1], [3.04, 8.83, 20.2], [6.87, 7.67, 20.35], [0.33, 4.26, 20.46], [4.17, 3.11, 20.61], [4.06, 4.73, 20.71], [4.47, 9.22, 20.9], [1.77, 9.35, 21.06], [1.03, 1.95, 21.37], [4.98, 6.75, 21.42], [7.15, 0.74, 21.62], [0.01, 4.81, 21.98], [4.19, 2.49, 22.11], [0.1, 8.31, 22.19], [6.39, 5.07, 22.22], [0.87, 6.17, 22.22], [5.31, 0.65, 22.83], [0.65, 3.63, 22.91], [6.04, 8.07, 23.07], [3.92, 6.27, 23.31], [1.57, 1.1, 23.48], [4.81, 4.17, 23.51], [1.2, 8.12, 24.2], [3.66, 9.23, 24.2], [1.97, 5.99, 24.25], [5.79, 2.3, 24.31], [2.09, 9.46, 24.4], [3.06, 4.04, 24.82], [5.07, 7.6, 25.05], [1.3, 2.77, 24.98], [0.37, 4.83, 25.64], [5.6, 5.28, 25.33], [6.27, 0.02, 25.57], [6.02, 1.62, 25.76], [1.87, 0.47, 25.92], [3.08, 6.63, 26.08], [6.94, 5.46, 26.26], [7.04, 7.07, 26.42], [7.5, 2.06, 26.29], [4.84, 2.06, 26.79], [4.06, 4.28, 26.94], [-0.03, 9.04, 26.99], [2.25, 3.02, 27.22], [3.17, 7.32, 27.57], [6.48, 4.61, 27.57], [3.13, 0.89, 27.77], [1.84, 8.1, 28.14], [4.27, 8.49, 27.37], [0.25, 3.17, 28.03], [3.55, 5.96, 28.41], [0.79, 1.01, 28.45], [3.4, 2.59, 41.32], [3.42, 1.02, 39.22], [3.4, 2.61, 37.03], [3.42, 1.03, 34.86], [3.41, 2.63, 32.72], [3.47, 1.07, 30.63], [3.35, 7.36, 41.32], [3.37, 5.8, 39.22], [3.35, 7.38, 37.03], [3.37, 5.81, 34.86], [3.34, 7.38, 32.61], [3.4, 5.81, 30.48], [2.1, 0.2, 41.32], [2.02, 8.18, 39.22], [2.11, 0.22, 37.03], [2.02, 8.19, 34.86], [2.1, 0.21, 32.64], [2.0, 8.18, 30.46], [0.75, 2.59, 41.32], [0.77, 1.02, 39.22], [0.75, 2.61, 37.03], [0.78, 1.02, 34.86], [0.77, 2.59, 32.68], [0.78, 1.04, 30.48], [2.05, 4.98, 41.32], [2.07, 3.41, 39.22], [2.05, 4.99, 37.03], [2.07, 3.42, 34.87], [2.07, 5.01, 32.67], [2.1, 3.44, 30.59], [0.7, 7.36, 41.32], [0.72, 5.8, 39.22], [0.7, 7.38, 37.03], [0.73, 5.81, 34.87], [0.71, 7.4, 32.66], [0.71, 5.79, 30.58], [7.4, 0.2, 41.32], [7.32, 8.18, 39.22], [7.4, 0.22, 37.03], [7.32, 8.19, 34.86], [7.42, 0.23, 32.65], [7.28, 8.17, 30.56], [6.05, 2.59, 41.32], [6.07, 1.02, 39.22], [6.05, 2.61, 37.03], [6.08, 1.02, 34.87], [6.05, 2.6, 32.73], [6.07, 1.06, 30.58], [7.35, 4.98, 41.32], [7.37, 3.41, 39.22], [7.35, 4.99, 37.03], [7.38, 3.42, 34.87], [7.36, 5.03, 32.72], [7.35, 3.47, 30.67], [6.0, 7.36, 41.32], [6.02, 5.8, 39.22], [6.0, 7.38, 37.03], [6.02, 5.81, 34.87], [6.0, 7.39, 32.67], [6.06, 5.81, 30.59], [4.75, 0.2, 41.32], [4.67, 8.18, 39.22], [4.75, 0.22, 37.03], [4.66, 8.18, 34.86], [4.77, 0.22, 32.7], [4.69, 8.26, 30.56], [4.7, 4.98, 41.32], [4.72, 3.41, 39.22], [4.7, 4.99, 37.03], [4.72, 3.43, 34.88], [4.7, 5.0, 32.66], [4.73, 3.39, 30.58]], "relaxed_positions_A": [[3.55, 8.67, 6.68], [0.92, 3.66, 6.85], [4.08, 6.62, 7.0], [0.16, 1.09, 7.78], [2.62, 1.52, 7.46], [1.41, 8.83, 7.54], [5.45, 4.92, 7.47], [1.23, 2.33, 7.7], [2.19, 6.56, 7.88], [4.39, 0.55, 8.26], [0.46, 5.21, 8.31], [7.53, 7.51, 8.31], [4.87, 7.45, 8.83], [5.33, 2.5, 8.82], [5.3, 4.13, 8.88], [1.17, 2.96, 9.25], [2.55, 8.98, 9.38], [6.35, 7.93, 9.37], [6.09, 9.52, 9.59], [6.7, 4.43, 9.73], [4.0, 4.66, 9.72], [3.17, 6.75, 10.24], [7.22, 1.97, 10.14], [1.36, 5.56, 10.4], [2.29, 0.06, 10.86], [6.56, 7.28, 10.84], [2.39, 3.55, 10.98], [0.72, 0.31, 11.03], [3.17, 1.41, 11.03], [7.48, 5.4, 11.65], [2.82, 8.43, 11.79], [0.4, 3.33, 11.91], [6.28, 1.48, 12.15], [3.73, 5.92, 12.31], [7.01, 8.9, 12.39], [3.51, 3.38, 13.0], [5.94, 4.47, 13.0], [4.28, 1.24, 13.03], [0.18, 7.06, 13.11], [4.36, 4.74, 13.24], [5.17, 8.8, 13.6], [7.34, 2.8, 13.79], [3.34, 7.6, 13.85], [2.6, 0.2, 14.16], [7.85, 0.33, 14.32], [0.32, 4.82, 14.51], [0.21, 6.44, 14.61], [4.05, 5.29, 14.76], [5.45, 1.88, 14.87], [1.34, 0.72, 15.01], [1.23, 2.35, 15.12], [1.64, 6.84, 15.31], [6.89, 6.97, 15.47], [6.05, 9.11, 15.78], [2.15, 4.36, 15.83], [4.22, 7.9, 16.03], [5.13, 2.43, 16.39], [1.37, 0.11, 16.52], [5.22, 5.93, 16.6], [3.56, 2.69, 16.63], [5.99, 3.79, 16.63], [2.38, 7.8, 17.24], [5.77, 1.24, 17.32], [3.21, 5.69, 17.48], [1.16, 3.86, 17.74], [6.56, 8.31, 17.9], [2.0, 1.74, 17.98], [6.33, 5.76, 18.59], [0.82, 6.86, 18.59], [7.1, 3.62, 18.62], [3.01, 9.44, 18.7], [7.19, 7.12, 18.83], [0.16, 1.64, 19.19], [2.22, 5.19, 19.39], [6.28, 0.44, 19.44], [5.43, 2.58, 19.75], [2.73, 2.71, 19.91], [3.15, 7.2, 20.1], [3.04, 8.83, 20.2], [6.87, 7.67, 20.35], [0.33, 4.26, 20.46], [4.17, 3.11, 20.61], [4.06, 4.73, 20.71], [4.47, 9.22, 20.9], [1.77, 9.35, 21.06], [1.03, 1.95, 21.37], [4.98, 6.75, 21.42], [7.15, 0.74, 21.62], [0.01, 4.81, 21.98], [4.19, 2.49, 22.11], [0.1, 8.31, 22.19], [6.39, 5.07, 22.22], [0.87, 6.17, 22.22], [5.31, 0.65, 22.83], [0.65, 3.63, 22.91], [6.04, 8.07, 23.07], [3.92, 6.27, 23.31], [1.56, 1.1, 23.48], [4.81, 4.17, 23.51], [1.23, 8.1, 24.15], [3.66, 9.26, 24.22], [1.97, 5.98, 24.25], [5.83, 2.31, 24.3], [2.08, 9.46, 24.41], [3.05, 4.03, 24.8], [5.06, 7.62, 25.05], [1.27, 2.77, 24.98], [0.36, 4.83, 25.63], [5.59, 5.29, 25.31], [6.26, 0.03, 25.58], [6.02, 1.63, 25.76], [1.82, 0.43, 25.93], [3.06, 6.6, 26.11], [6.94, 5.48, 26.25], [7.05, 7.1, 26.37], [7.49, 2.06, 26.33], [4.81, 2.08, 26.75], [4.04, 4.3, 26.91], [-0.09, 9.05, 27.07], [2.24, 3.03, 27.17], [3.17, 7.32, 27.58], [6.48, 4.65, 27.56], [3.12, 0.91, 27.73], [1.85, 8.1, 28.2], [4.25, 8.5, 27.33], [0.26, 3.24, 28.02], [3.57, 5.98, 28.45], [0.82, 1.05, 28.48], [3.44, 2.61, 41.35], [3.46, 1.04, 39.25], [3.44, 2.63, 37.06], [3.44, 1.03, 34.85], [3.43, 2.62, 32.74], [3.5, 1.08, 30.64], [3.38, 7.38, 41.35], [3.41, 5.81, 39.25], [3.39, 7.4, 37.06], [3.4, 5.82, 34.85], [3.37, 7.38, 32.64], [3.42, 5.8, 30.52], [2.14, 0.22, 41.35], [2.05, 8.2, 39.25], [2.14, 0.24, 37.06], [2.05, 8.2, 34.84], [2.13, 0.22, 32.66], [2.02, 8.18, 30.51], [0.79, 2.61, 41.35], [0.81, 1.04, 39.25], [0.79, 2.63, 37.06], [0.81, 1.03, 34.84], [0.79, 2.6, 32.69], [0.81, 1.04, 30.5], [2.08, 5.0, 41.35], [2.11, 3.43, 39.25], [2.09, 5.01, 37.06], [2.1, 3.43, 34.86], [2.08, 5.0, 32.69], [2.12, 3.45, 30.63], [0.73, 7.38, 41.35], [0.76, 5.81, 39.25], [0.74, 7.4, 37.06], [0.76, 5.82, 34.86], [0.73, 7.39, 32.69], [0.74, 5.79, 30.62], [7.44, 0.22, 41.35], [7.35, 8.2, 39.25], [7.44, 0.24, 37.06], [7.35, 8.2, 34.85], [7.44, 0.22, 32.68], [7.3, 8.17, 30.59], [6.08, 2.61, 41.35], [6.11, 1.04, 39.25], [6.09, 2.63, 37.06], [6.11, 1.03, 34.86], [6.07, 2.61, 32.75], [6.09, 1.05, 30.6], [7.38, 5.0, 41.35], [7.41, 3.43, 39.25], [7.39, 5.01, 37.06], [7.4, 3.43, 34.86], [7.39, 5.03, 32.7], [7.35, 3.45, 30.7], [6.03, 7.38, 41.35], [6.05, 5.81, 39.25], [6.04, 7.4, 37.06], [6.04, 5.82, 34.86], [6.02, 7.39, 32.67], [6.09, 5.79, 30.61], [4.79, 0.22, 41.35], [4.7, 8.2, 39.25], [4.79, 0.24, 37.06], [4.69, 8.19, 34.84], [4.79, 0.22, 32.69], [4.72, 8.27, 30.6], [4.73, 5.0, 41.35], [4.76, 3.43, 39.25], [4.74, 5.01, 37.06], [4.75, 3.44, 34.87], [4.72, 4.99, 32.68], [4.75, 3.37, 30.6]], "largest_force_eV_per_A": 0.041}, "notes_on_the_results": {"warnings": ["Y₂SiO₅'s bare levels, and so the dipole, are those of its partly filled plane, and may be far from a real surface's. So may the line-up, where the crystals hardly bond."]}, "run_times": ["structure search with the learned potential PET-MAD and D3 (200 atoms): 508 s on 16 vCPUs (AMD EPYC).", "r²SCAN+rVV10 potentials and edges of a bulk crystal in our DFT code (32 atoms): 22 s on 16 vCPUs (Intel Xeon).", "HSE06 band edges of a bulk crystal in our DFT code (32 atoms): 7 s on 60 vCPUs (AMD EPYC).", "r²SCAN+rVV10 relaxation of a slab in our DFT code, 3 runs (72 to 200 atoms): 72 to 672 s each on 16 vCPUs (AMD EPYC, Intel Xeon).", "r²SCAN+rVV10 single point of a slab in our DFT code (200 atoms): 553 s on 60 vCPUs (Intel Xeon).", "r²SCAN+rVV10 single point of a slab in our DFT code, 2 runs (72 to 128 atoms): 75 to 108 s each on 16 vCPUs (AMD EPYC)."]}